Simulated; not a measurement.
{"property": "how strain changes a point defect's energies", "host": "3C-SiC", "formula": "SiC", "defect": "B on a site of C", "symbol": "B_C", "method": "Plane-wave PAW DFT in our DFT code, in a supercell of 256 sites with one k-point away from Γ, Gaussian smearing of 0.01 eV and no symmetry, at 0 K and without vibrations, dispersion or spin–orbit coupling. Each charge starts from its own lowest site, structure and spin, which a search of many sites, rebonded shapes and random moves had found in r²SCAN and HSE06, without strain and with an older build. Other low shapes or spins were tried again here, and any that came lower was taken. HSE06 relaxed the atoms to 0.005 eV/Å without strain, and to 0.01 at each strain of the series. DD-r²SCAN and r²SCAN each moved the atoms again, without strain. Each method has its own lattice and elastic constants, and its cutoff's middle is 390 eV in HSE06, 450 eV in DD-r²SCAN and 450 eV in r²SCAN. DD-r²SCAN is a dielectric-dependent global hybrid on r²SCAN, whose 15.3% of exact exchange is the inverse of r²SCAN's optical permittivity. G₀W₀ gives only the slope of the host's gap, on r²SCAN's orbitals and lattice and among 6×6×6 k-points. Each relaxed cell was searched for lower electronic states, with an open shell's net spin held. A strained one starts from the unstrained structure and magnetic order, so another form may come lower under strain. Dipoles come from the stress less the perfect supercell's, averaged over the defect's own symmetry. Charged formation energies have Kumagai and Oba's correction, with r²SCAN's static permittivity and its slope in the strain. Their dipoles take the band edge's own slope, in place of the program's estimated offset.", "known_error": "Against measurements, and as a share of their mean size, HSE06 missed the volumes of 12 dopants in Si, Ge, GaAs and diamond by 20% on average, the pressure shifts of 16 levels in Si, Ge, GaAs and InP by 19%, and the traceless dipoles of 6 defects in Si and diamond by 26%, with every clear sign right. Most of those levels' shifts are largely the band's own. No other host was checked, and so no oxide or nitride.", "definitions": "Strain and stress are positive in tension. The conventional cell's a lies along x and its b in the plane of x and y, and tensors are listed as xx, yy, zz, yz, xz and xy. The elastic dipole is minus the formation energy's slope in the strain, with the atoms' chemical potentials fixed. The relaxation volume is that energy's slope in the pressure, where 1 Å³ is 6.24 meV/GPa. It's the crystal's change of volume at a fixed number of sites. An atom's listed neighbours are only its nearest, and may leave out bonds that are over about a tenth longer. A charged defect's values depend on where its electrons go, and have the Fermi level tied to the valence band's top unless they name the conduction band. Where a strain splits either edge, dipoles and slopes take its mean, while the series takes the highest valence state and the lowest conduction one. Under biaxial strain the crystal is a film on the named plane with a free face, and under uniaxial stress a bar along the named direction with free sides, both by linear elasticity. Slopes are for the printed orientation under each equivalent plane or direction. The series takes at each sign the one that lowers the energy most, as if the defect could turn. Each charge is oriented and turned by itself, so the difference of two charges' printed slopes needn't be a level's.", "notes": ["At the charge +1: Another spin lay close in the search, so the spin is uncertain.", "At a biaxial strain of -1% in HSE06, the charge +1 may have changed its form, as its energy is 20 meV lower than the stresses account for.", "At a biaxial strain of -1% in HSE06, the charge 0 may have changed its form, as its energy is 20 meV lower than the stresses account for.", "At a uniaxial strain of -1% in HSE06, the charge 0 may have changed its form, as its energy is 19 meV lower than the stresses account for."], "host_crystal": {"space_group": "F-43m", "a_b_c_Å": {"HSE06": [4.349, 4.349, 4.349], "DD-r²SCAN": [4.344, 4.344, 4.344], "r²SCAN": [4.357, 4.357, 4.357]}, "volume_per_atom_Å3": {"HSE06": 10.28, "DD-r²SCAN": 10.25, "r²SCAN": 10.34}, "bulk_modulus_GPa": {"HSE06": 232, "DD-r²SCAN": 235, "r²SCAN": 226}, "elastic_constants_in_HSE06_GPa": {"C11": 416, "C12": 140, "C44": 259}, "band_gap_eV": {"HSE06": 2.22, "DD-r²SCAN": 2.6, "r²SCAN": 1.72}, "gap_under_pressure_meV_per_GPa": {"HSE06": -2.6, "DD-r²SCAN": -1.9, "r²SCAN": -2.8, "G₀W₀": -0.7}, "dipole_to_add_per_unit_charge_for_the_conduction_band_in_HSE06_eV": [-0.6, -0.6, -0.6, 0.0, 0.0, 0.0]}, "states": [{"charge": 1, "net_spin_μB": 2, "structure_in_HSE06": {"point_group_within_0.04_Å": "3m", "in_words": "One B has 4 Si at 1.93 to 2.02 Å, and lies on a site of C, which in the perfect crystal has 4 neighbours at a mean 1.88 Å. The largest moments, in μB, are 0.47 on B, 0.14 on Si, 0.14 on Si and 0.14 on Si.", "nearest_atoms_Å": ["B 0.00 0.00 0.00", "Si 1.11 1.11 -1.11", "Si 1.09 -1.20 1.20", "Si -1.20 -1.20 -1.09", "Si -1.20 1.09 1.20"]}, "Bader_charges_and_volumes_in_HSE06": "B -2.11 e and 16.2 Å³; the perfect host's C -2.86 e and 16.3 Å³; the perfect host's Si +2.86 e and 4.3 Å³", "elastic_dipole_eV": {"HSE06": [6.8, 6.8, 6.8, -3.0, -3.0, 3.0], "DD-r²SCAN": [6.9, 6.9, 6.9, -3.0, -3.0, 3.0], "r²SCAN": [6.7, 6.7, 6.7, -2.8, -2.8, 2.8]}, "relaxation_volume_Å3": {"HSE06": 4.7, "DD-r²SCAN": 4.7, "r²SCAN": 4.8}, "relaxation_volume_with_the_Fermi_level_at_the_conduction_band_Å3": {"HSE06": 4.3, "DD-r²SCAN": 4.4, "r²SCAN": 4.3}, "slopes_of_the_formation_energy": {"meV_per_%_of_biaxial_strain": {"(0 0 1), (0 1 0), (1 0 0)": {"HSE06": -90, "DD-r²SCAN": -93, "r²SCAN": -91}}, "meV_per_%_of_strain_under_uniaxial_stress": {"[1 1 0], [1 0 -1], [0 1 -1]": {"HSE06": -75, "DD-r²SCAN": -78, "r²SCAN": -75}, "[1 -1 0], [0 1 1], [1 0 1]": {"HSE06": -19, "DD-r²SCAN": -21, "r²SCAN": -22}}}}, {"charge": 0, "net_spin_μB": 1, "structure_in_HSE06": {"point_group_within_0.04_Å": "3m", "in_words": "One B has 4 Si at 1.93 to 2.03 Å, and lies on a site of C, which in the perfect crystal has 4 neighbours at a mean 1.88 Å. The largest moments, in μB, are 0.24 on B and 0.16 on Si.", "nearest_atoms_Å": ["B 0.00 0.00 0.00", "Si -1.20 -1.07 -1.07", "Si 1.07 1.19 -1.07", "Si 1.07 -1.07 1.19", "Si -1.18 1.17 1.17"]}, "Bader_charges_and_volumes_in_HSE06": "B -2.44 e and 16.6 Å³", "elastic_dipole_eV": {"HSE06": [7.0, 7.0, 7.0, -2.6, 2.6, 2.6], "DD-r²SCAN": [7.2, 7.2, 7.2, -2.6, 2.6, 2.6], "r²SCAN": [6.9, 6.9, 6.9, -2.6, 2.6, 2.6]}, "relaxation_volume_Å3": {"HSE06": 4.8, "DD-r²SCAN": 4.9, "r²SCAN": 4.9}, "slopes_of_the_formation_energy": {"meV_per_%_of_biaxial_strain": {"(0 0 1), (0 1 0), (1 0 0)": {"HSE06": -93, "DD-r²SCAN": -97, "r²SCAN": -94}}, "meV_per_%_of_strain_under_uniaxial_stress": {"[1 1 0], [0 1 -1], [1 0 1]": {"HSE06": -74, "DD-r²SCAN": -76, "r²SCAN": -74}, "[1 -1 0], [1 0 -1], [0 1 1]": {"HSE06": -25, "DD-r²SCAN": -27, "r²SCAN": -25}}}}, {"charge": -1, "net_spin_μB": 0, "structure_in_HSE06": {"point_group_within_0.04_Å": "-43m", "in_words": "One B has 4 Si at 1.91 Å, and lies on a site of C, which in the perfect crystal has 4 neighbours at a mean 1.88 Å.", "nearest_atoms_Å": ["B 0.00 0.00 0.00", "Si -1.10 -1.10 -1.10", "Si -1.10 1.10 1.10", "Si 1.10 -1.10 1.10", "Si 1.10 1.10 -1.10"]}, "Bader_charges_and_volumes_in_HSE06": "B -2.85 e and 17.1 Å³", "elastic_dipole_eV": {"HSE06": [7.7, 7.7, 7.7, 0.0, 0.0, 0.0], "DD-r²SCAN": [7.9, 7.9, 7.9, 0.0, 0.0, 0.0], "r²SCAN": [7.5, 7.5, 7.5, 0.0, 0.0, 0.0]}, "relaxation_volume_Å3": {"HSE06": 5.3, "DD-r²SCAN": 5.4, "r²SCAN": 5.3}, "relaxation_volume_with_the_Fermi_level_at_the_conduction_band_Å3": {"HSE06": 5.7, "DD-r²SCAN": 5.7, "r²SCAN": 5.8}, "slopes_of_the_formation_energy": {"meV_per_%_of_biaxial_strain": {"(0 0 1), (0 1 0), (1 0 0)": {"HSE06": -102, "DD-r²SCAN": -106, "r²SCAN": -101}}, "meV_per_%_of_strain_under_uniaxial_stress": {"[1 1 0], [1 -1 0], [1 0 -1], [0 1 1], [0 1 -1], [1 0 1]": {"HSE06": -54, "DD-r²SCAN": -56, "r²SCAN": -54}}}}], "levels": [{"transition": "(+1/0)", "notes": ["In r²SCAN it lies outside the gap."], "above_the_valence_band_eV": {"HSE06": 0.17, "DD-r²SCAN": 0.32, "r²SCAN": -0.02}, "growth_of_its_distance_from_the_valence_band_meV_per_GPa": {"HSE06": 1, "DD-r²SCAN": 1, "r²SCAN": 1}, "growth_of_its_distance_from_the_conduction_band_meV_per_GPa": {"HSE06": -4, "DD-r²SCAN": -3, "r²SCAN": -4}}, {"transition": "(0/-1)", "above_the_valence_band_eV": {"HSE06": 0.69, "DD-r²SCAN": 0.84, "r²SCAN": 0.42}, "growth_of_its_distance_from_the_valence_band_meV_per_GPa": {"HSE06": 3, "DD-r²SCAN": 3, "r²SCAN": 3}, "growth_of_its_distance_from_the_conduction_band_meV_per_GPa": {"HSE06": -5, "DD-r²SCAN": -5, "r²SCAN": -5}}], "agreement_of_the_methods": "Each of the defect's volumes and slopes has 3 methods. Of the 14 that aren't close to zero, they agree on every sign, and their range is a median 3% of the largest size. With r²SCAN in VASP at 600 eV, on the same lattice, elastic constants and k-points, the relaxation volume of the charge 0 is 4.8 Å³ against 4.9, which differs by 1% of the host's volume per atom. Its dipole's components change by up to 0.1 eV and its principal values by 0.1, of at most 9.5.", "series_in_HSE06": {"hydrostatic_pressure": {"volume_change_%": [-1.5, 0.0, 1.5], "pressure_GPa": [3.59, 0.0, -3.38], "band_gap_eV": [2.214, 2.224, 2.232], "charge_+1": {"change_in_formation_energy_meV": [102, 0, -101], "the_same_at_the_conduction_band_meV": [92, 0, -93], "mean_distance_from_B_to_its_4_nearest_Si_Å": [1.985, 1.996, 2.007]}, "charge_0": {"change_in_formation_energy_meV": [106, 0, -105], "mean_distance_from_B_to_its_4_nearest_Si_Å": [1.944, 1.955, 1.965]}, "charge_-1": {"change_in_formation_energy_meV": [116, 0, -115], "mean_distance_from_B_to_its_4_nearest_Si_Å": [1.897, 1.907, 1.916]}, "(+1/0)_above_the_valence_band_eV": [0.177, 0.173, 0.169], "(0/-1)_above_the_valence_band_eV": [0.697, 0.687, 0.677]}, "biaxial_strain_on_(0 0 1)_unless_another_is_named": {"strain_%": [-2.0, -1.0, 0.0, 1.0, 2.0], "stress_GPa": [-9.89, -4.78, 0.0, 4.47, 8.65], "volume_change_per_unit_strain": 1.33, "band_gap_eV": [2.02, 2.123, 2.224, 2.052, 1.89], "rise_of_the_valence_top_beyond_its_mean_slope_meV": [89, 42, 0, 77, 153], "what_spin–orbit_coupling_would_add_to_that_rise_meV": [-1, -1, 0, -5, -6], "charge_+1": {"change_in_formation_energy_meV": [71, 57, 0, -44, -104], "the_same_at_the_conduction_band_meV": [-132, -44, 0, -215, -437], "mean_distance_from_B_to_its_4_nearest_Si_Å": [1.972, 1.982, 1.996, 2.006, 2.016]}, "charge_0": {"change_in_formation_energy_meV": [77, 45, 0, -134, -292], "mean_distance_from_B_to_its_4_nearest_Si_Å": [1.934, 1.943, 1.955, 1.96, 1.969]}, "charge_-1": {"change_in_formation_energy_meV": [116, 60, 0, -179, -357], "mean_distance_from_B_to_its_4_nearest_Si_Å": [1.89, 1.898, 1.907, 1.915, 1.924]}, "(+1/0)_above_the_valence_band_eV": [0.179, 0.161, 0.173, 0.083, -0.015], "notes": ["At +2%, (+1/0) lies in the valence band, so the charge +1 isn't stable in the gap there, though the supercell holds it."], "(0/-1)_above_the_valence_band_eV": [0.726, 0.703, 0.687, 0.641, 0.622]}, "uniaxial_stress_along_[1 1 0]_unless_another_is_named": {"strain_%": [-1.0, 0.0, 1.0], "stress_GPa": [-5.02, 0.0, 4.76], "volume_change_per_unit_strain": 0.7, "band_gap_eV": [2.122, 2.224, 2.128], "rise_of_the_valence_top_beyond_its_mean_slope_meV": [70, 0, 40], "what_spin–orbit_coupling_would_add_to_that_rise_meV": [-6, 0, -4], "charge_+1": {"direction": ["[1 -1 0]", null, "[1 1 0]"], "change_in_formation_energy_meV": [81, 0, -53], "the_same_at_the_conduction_band_meV": [-21, 0, -149], "mean_distance_from_B_to_its_4_nearest_Si_Å": [1.991, 1.996, 2.001]}, "charge_0": {"direction": ["[1 -1 0]", null, "[1 1 0]"], "change_in_formation_energy_meV": [-21, 0, -74], "mean_distance_from_B_to_its_4_nearest_Si_Å": [1.948, 1.955, 1.959]}, "charge_-1": {"change_in_formation_energy_meV": [-16, 0, -94], "mean_distance_from_B_to_its_4_nearest_Si_Å": [1.902, 1.907, 1.911]}, "(+1/0)_above_the_valence_band_eV": [0.072, 0.173, 0.152], "(0/-1)_above_the_valence_band_eV": [0.692, 0.687, 0.667]}}, "run_times": ["r²SCAN relaxation and search for lower states of the perfect supercell, in our DFT code (256 atoms): 128 s on 8 vCPUs (AMD EPYC).", "r²SCAN relaxation, in our DFT code, 2 runs (256 atoms): 76 to 184 s each on 8 vCPUs (AMD EPYC, Intel Xeon).", "HSE06 relaxation and search for lower states of the perfect supercell, in our DFT code (256 atoms): 32 s on one H200.", "HSE06 relaxation, in our DFT code, 2 runs (256 atoms): 15 to 16 s each on one H200.", "HSE06 relaxation and search for lower states, in our DFT code, 5 runs (256 atoms): 27 to 43 s each on one H200.", "HSE06 relaxations and searches for lower states under strain of the perfect supercell, in our DFT code, 3 runs (256 atoms): 43 to 71 s each on one H200.", "HSE06 relaxations and searches for lower states under strain of the perfect supercell, in our DFT code (256 atoms): 48 s on one H100.", "HSE06 relaxations and searches for lower states under strain, in our DFT code, 3 runs (256 atoms): 139 to 207 s each on one H200.", "DD-r²SCAN relaxation and search for lower states of the perfect supercell, in our DFT code (256 atoms): 35 s on one H200.", "DD-r²SCAN relaxation and search for lower states, in our DFT code, 3 runs (256 atoms): 36 to 47 s each on one H200.", "r²SCAN relaxation and search for lower states, in our DFT code, 3 runs (256 atoms): 202 to 712 s each on 8 vCPUs (Intel Xeon)."]}